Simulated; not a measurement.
{"formula": "Y10Al4Ge11", "space_group": "C2/m", "property": "plasma frequency and Fermi velocity", "method": {"name": "r²SCAN", "program": "The DFT code and BoltzTraP2 26.3.1", "known_error": "In our tests on 28 metals, its plasma frequencies missed the measured ones by 13% in the median and were mostly too high, most of all in the magnets Fe and FeSn, at 1.7 and 2.6 times the measured."}, "notes": ["BoltzTraP2 interpolated the bands from 2321 irreducible k-points. The sums over the Fermi surface are at 300 K, without spin–orbit coupling. The plasma frequency is Drude's, unscreened. All electrons are taken to have one mean free path λ, which isn't calculated. Correlations that make electrons heavier are left out."], "values": {"plasma_frequency_eV": 3.32, "rms_fermi_velocity_1e5_m_per_s": 4.54, "resistivity_times_mean_free_path_1e-16_ohm_m2": 21.9, "lowest_plasma_frequency_eV": 2.4, "highest_plasma_frequency_eV": 4.09, "resistivity_times_mean_free_path_along_best_axis_1e-16_ohm_m2": 16.1, "resistivity_times_mean_free_path_along_worst_axis_1e-16_ohm_m2": 36.1}, "structure": {"cell": {"a": 10.571, "b": 4.085, "c": 25.057, "beta": 98.52}, "sites": [["Y", "4i", 0.0921, 0, 0.1441], ["Y", "4i", 0.1293, 0, 0.4579], ["Y", "4i", 0.26, 0, 0.7411], ["Y", "4i", 0.3481, 0, 0.0565], ["Y", "4i", 0.4811, 0, 0.3432], ["Al", "4i", 0.1945, 0, 0.5995], ["Al", "4i", 0.4159, 0, 0.2025], ["Ge", "2a", 0, 0, 0], ["Ge", "4i", 0.0278, 0, 0.2584], ["Ge", "4i", 0.1916, 0, 0.8545], ["Ge", "4i", 0.1952, 0, 0.3443], ["Ge", "4i", 0.3638, 0, 0.9386], ["Ge", "4i", 0.4155, 0, 0.4569]], "relaxed_in": "r²SCAN", "starting_structure": "a guess, made by putting other elements into another crystal's structure, and relaxing or resizing it with learned potentials"}, "ground_state": {"method": "r²SCAN", "program": "dft", "energy_above_hull_meV_per_atom": 10, "magnetic_order": "none"}, "notes_on_the_results": {"notes": ["The plasma frequency is 4.09 eV at 24° from [101], 3.25 along b and 2.40 at 21° from [10−1], with a root mean square of 3.32. On their own k-mesh, these sums have 0.44 states per eV and atom at the Fermi level.", "The resistivity times λ is 16.1 × 10⁻¹⁶ Ω m² at 25° from [101], 21.3 along b and 36.1 at 19° from [10−1], with a harmonic mean of 21.9."]}, "run_times": {"this_property": ["r²SCAN single point with band energies, 11 runs (25 atoms, 96 k-points): from 25 s (bands at 48 k-points) to 2.6 min (bands at 925 k-points) on 16 vCPUs (AMD EPYC), summing to 17 min.", "BoltzTraP2, band interpolation and Boltzmann transport, 5 runs (25 atoms): from 3 s (12 bands, 48 irreducible k-points) to 27 s (13 bands, 2,321 irreducible k-points) on 4 vCPUs (AMD EPYC), summing to 43 s.", "Together these used 4.5 vCPU-hours."]}}